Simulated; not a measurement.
{"series": "Pairs of an interstitial H with a defect on a site of Al in wurtzite AlN, at the charge +2", "what_changes": "the partner", "about": "These values are gathered from the members' own records, and the series may have further members that aren't given here. A pair of members is compared in the methods that have both. The methods disagree on it if two put it in opposite orders, each by more than any stated margin, and it's otherwise too close to tell if one is within that margin. Signs are counted likewise. A percentage is null where the mean size is within the margin. Agreement between methods doesn't show that they're right.", "quantities": [{"quantity": "the relaxation volume with the Fermi level tied to the conduction band's edge, in Å³", "methods_and_checks": ["Plane-wave PAW DFT, from supercells' stresses, with each method on its own lattice. Against measurements, and as a share of their mean size, HSE06 missed the volumes of 12 dopants in Si, Ge, GaAs and diamond by 20% on average, the pressure shifts of 16 levels in Si, Ge, GaAs and InP by 19%, and the traceless dipoles of 6 defects in Si and diamond by 26%, with every clear sign right. Most of those levels' shifts are largely the band's own. No other host was checked, and so no oxide or nitride."], "members": [{"member": "Ge on a site of Al", "note": "In the search this pair lay above its separated parts at every Fermi level, so it isn't bound, and would last only while they can't move.", "HSE06": 20.5, "DD-r²SCAN": 20.2, "r²SCAN": 20.3}, {"member": "Hf on a site of Al", "note": "In the search this pair lay above its separated parts at every Fermi level, so it isn't bound, and would last only while they can't move.", "HSE06": 24.1, "DD-r²SCAN": 24.1, "r²SCAN": 23.9}, {"member": "Ti on a site of Al", "note": "In the search this pair lay above its separated parts at every Fermi level, so it isn't bound, and would last only while they can't move.", "HSE06": 19.8, "DD-r²SCAN": 19.9, "r²SCAN": 19.8}, {"member": "Zr on a site of Al", "note": "In the search this pair lay above its separated parts at every Fermi level, so it isn't bound, and would last only while they can't move.", "HSE06": 24.5, "DD-r²SCAN": 24.7, "r²SCAN": 24.6}], "agreement": {"margin": 0.7, "all methods": {"on_each_member's_sign": {"agree": 4, "disagree": 0}, "on_each_pair's_order": {"agree": 4, "disagree": 0, "too_close_to_tell": 2}}, "DD-r²SCAN against HSE06": {"on_each_member's_sign": {"agree": 4, "disagree": 0}, "on_each_pair's_order": {"agree": 4, "disagree": 0, "too_close_to_tell": 2}, "mean_difference": 0.0, "mean_absolute_difference_as_percent_of_the_mean_size": 0.7, "mean_absolute_difference_in_changes_between_members_as_percent_of_their_mean_size": 9.0}, "r²SCAN against HSE06": {"on_each_member's_sign": {"agree": 4, "disagree": 0}, "on_each_pair's_order": {"agree": 4, "disagree": 0, "too_close_to_tell": 2}, "mean_difference": -0.075, "mean_absolute_difference_as_percent_of_the_mean_size": 0.6, "mean_absolute_difference_in_changes_between_members_as_percent_of_their_mean_size": 6.2}}}]}